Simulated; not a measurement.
{"formula": "La5Y3O12", "space_group": "I2_12_12_1", "property": "phonon spectrum", "method": {"name": "harmonic phonons by finite displacements in r²SCAN", "program": "The DFT code for the forces and phonopy 4.13 for the interpolation, with our own scripts for the force constants and sums", "known_error": "In our tests of r²SCAN on insulators without moments, the highest optical frequency at Γ, without any longitudinal shift, was typically 1.3% from the measured one (91 crystals) and the entropy at 298 K 1.2% (62), with nine in ten within about 6 and 4%, but one soft polar mode was 30% too low."}, "notes": ["The force constants are from frozen waves at 5 distinct wavevectors, on a superlattice that is at least 19 Å across.", "The LO–TO splitting is from Born charges and ε∞ found by perturbation theory with r²SCAN.", "The optical frequencies at Γ are without the shift of the longitudinal modes.", "The sums over the modes are given whether or not the crystal survives to each temperature, and leave out anharmonicity and thermal expansion.", "An instability between the calculated wavevectors could be missed, as could a weak one to a uniform strain.", "The Debye temperature is that of a Debye spectrum with the same mean frequency, and can lie far from the usual one, which rests on the sound waves.", "The dispersion's lines are in the reciprocal axes of the conventional cell, and run from Γ up to the wave that doubles the primitive cell. A point with * is interpolated, which is least sure for the lowest branches, and can make a real mode imaginary. At ζ = 0 the longitudinal modes have their shift for that direction. Only the lowest and the highest modes are listed, and … stands for the rest.", "Wavevectors q are in the reciprocal axes of the conventional cell.", "The remaining notes are on the crystal's structure and ground state.", "The gap in r²SCAN is typically 20 to 30% too narrow, by our tests."], "values": {"has_imaginary_modes": false, "highest_frequency_cm-1": 568, "optical_frequencies_at_gamma_cm-1": [87, 88, 89, 92, 94, 98, 99, 99, 101, 102, 107, 114, 121, 123, 125, 128, 130, 132, 132, 138, 139, 143, 143, 144, 154, 156, 157, 166, 169, 174, 181, 183, 184, 185, 191, 196, 201, 201, 203, 207, 207, 209, 235, 235, 237, 245, 246, 248, 261, 266, 266, 268, 268, 270, 270, 276, 277, 278, 280, 280, 283, 286, 287, 288, 292, 292, 293, 297, 300, 301, 302, 304, 304, 306, 308, 312, 313, 321, 322, 323, 324, 331, 334, 336, 350, 351, 352, 354, 358, 368, 371, 373, 374, 378, 379, 395, 395, 396, 397, 410, 410, 418, 477, 480, 484, 488, 513, 514, 514, 515, 520, 528, 537, 540, 541, 542, 546], "highest_longitudinal_frequency_at_gamma_cm-1": 568, "frequencies_at_zone_boundary_cm-1": {"q = (1/2, 0, 1/2)": [53, 55, 64, 67, 78, 81, 93, 95, 97, 99, 102, 102, 108, 111, 113, 114, 119, 121, 124, 124, 126, 131, 134, 135, 139, 142, 143, 144, 155, 156, 157, 161, 173, 174, 182, 183, 187, 190, 205, 208, 212, 216, 219, 220, 224, 226, 231, 231, 247, 248, 253, 254, 255, 255, 260, 260, 264, 264, 268, 273, 275, 276, 277, 282, 284, 289, 290, 292, 296, 297, 300, 300, 304, 308, 309, 310, 316, 316, 319, 320, 323, 323, 328, 335, 337, 343, 344, 345, 350, 354, 355, 357, 372, 373, 380, 380, 383, 393, 395, 399, 400, 406, 413, 415, 483, 486, 491, 492, 504, 506, 513, 513, 520, 524, 529, 534, 545, 547, 558, 558], "q = (0, 1/2, 1/2)": [54, 55, 66, 66, 77, 84, 90, 93, 100, 100, 101, 101, 109, 109, 113, 117, 120, 120, 123, 123, 126, 132, 134, 137, 140, 142, 145, 148, 151, 153, 154, 162, 174, 175, 177, 182, 190, 192, 206, 207, 211, 213, 220, 221, 224, 227, 229, 231, 238, 245, 252, 253, 258, 259, 260, 263, 266, 266, 270, 271, 274, 275, 277, 281, 287, 290, 290, 292, 295, 298, 298, 302, 302, 303, 306, 311, 314, 315, 318, 324, 326, 328, 329, 335, 337, 339, 343, 344, 348, 350, 357, 363, 368, 376, 380, 384, 389, 389, 392, 395, 396, 406, 413, 417, 485, 486, 488, 494, 499, 506, 517, 518, 523, 526, 528, 529, 549, 549, 554, 554], "q = (1/2, 1/2, 0)": [54, 55, 64, 67, 77, 82, 92, 92, 99, 100, 104, 104, 107, 110, 113, 115, 120, 121, 123, 123, 126, 131, 133, 135, 136, 140, 140, 145, 152, 157, 163, 164, 170, 177, 179, 182, 191, 191, 206, 207, 212, 215, 220, 220, 224, 226, 229, 230, 236, 245, 254, 255, 256, 260, 262, 263, 267, 268, 269, 269, 271, 274, 279, 285, 287, 288, 288, 292, 292, 295, 299, 301, 303, 307, 311, 313, 318, 318, 319, 323, 324, 328, 332, 332, 336, 338, 343, 345, 346, 351, 353, 355, 371, 371, 383, 383, 389, 393, 394, 398, 398, 406, 408, 418, 482, 486, 490, 494, 502, 506, 514, 515, 520, 524, 529, 535, 545, 548, 554, 558], "q = (0, 0, 1)": [67, 72, 73, 75, 77, 87, 89, 92, 93, 94, 95, 98, 100, 101, 102, 107, 110, 112, 115, 119, 127, 140, 141, 143, 144, 151, 152, 154, 157, 158, 160, 162, 165, 169, 182, 191, 194, 197, 201, 202, 205, 208, 215, 221, 222, 226, 227, 228, 236, 238, 242, 249, 250, 251, 257, 258, 258, 266, 269, 274, 275, 277, 280, 282, 285, 288, 290, 292, 294, 294, 298, 300, 301, 303, 306, 309, 310, 312, 320, 326, 327, 330, 331, 334, 336, 338, 343, 348, 351, 355, 358, 372, 378, 379, 379, 384, 386, 392, 395, 396, 399, 406, 406, 421, 475, 477, 484, 505, 508, 509, 512, 514, 521, 521, 534, 538, 540, 552, 559, 563]}, "dispersion_cm-1": {"(ζ, 0, 0)": {"ζ = 0": [0, 0, 0, 87, 87, 89, 92, 94, 98, 99, 99, 101, 102, 107, 114, 121, 123, "…", 540, 541, 542, 545, 568], "ζ = 1/2*": [44, 45, 79, 81, 83, 85, 86, 91, 92, 95, 101, 101, 104, 105, 111, "…", 536, 541, 550, 553, 565], "ζ = 1": [67, 72, 73, 75, 77, 87, 89, 92, 93, 94, 95, 98, 100, 101, 102, "…", 538, 541, 552, 559, 563]}, "(0, ζ, 0)": {"ζ = 0": [0, 0, 0, 87, 88, 89, 92, 94, 98, 99, 99, 101, 102, 107, 114, 121, 123, "…", 539, 541, 542, 546, 557], "ζ = 1/2*": [44, 46, 81, 81, 82, 84, 85, 91, 93, 95, 101, 102, 105, 111, 111, "…", 538, 540, 554, 554, 555], "ζ = 1": [67, 72, 73, 75, 77, 87, 89, 92, 93, 94, 95, 98, 100, 101, 102, "…", 538, 541, 552, 559, 563]}, "(0, 0, ζ)": {"ζ = 0": [0, 0, 0, 87, 87, 89, 92, 94, 98, 99, 99, 101, 102, 107, 114, 121, 123, "…", 540, 540, 542, 546, 562], "ζ = 1/2*": [43, 45, 80, 81, 83, 86, 88, 91, 91, 96, 100, 102, 103, 107, 112, "…", 540, 542, 547, 557, 560], "ζ = 1": [67, 72, 73, 75, 77, 87, 89, 92, 93, 94, 95, 98, 100, 101, 102, "…", 538, 541, 552, 559, 563]}}, "density_of_states": {"bin_width_cm-1": 40, "percent_of_modes": [0, 4, 10, 11, 7, 9, 12, 14, 10, 8, 3, 0, 7, 6, 0]}, "mean_frequency_cm-1": 276, "mean_frequency_by_element_cm-1": {"La": 146, "Y": 182, "O": 353}, "debye_temperature_of_the_mean_frequency_K": 529, "widest_gap_cm-1": 54, "branch_groups": [{"branches": 104, "range_cm-1": [0, 421], "kinetic_energy_percent": {"O": 55, "La": 29, "Y": 17}}, {"branches": 16, "range_cm-1": [475, 568], "kinetic_energy_percent": {"O": 96}}], "zero_point_energy_meV_per_atom": 51.3, "vibrational_free_energy_meV_per_atom": {"50 K": 51, "100 K": 49, "200 K": 38, "298 K": 18, "600 K": -83, "1000 K": -274}, "vibrational_entropy_J_per_K_mol_atoms": {"50 K": 1.6, "100 K": 5.9, "200 K": 15.6, "298 K": 23.4, "600 K": 39.4, "1000 K": 51.7}, "isochoric_heat_capacity_J_per_K_mol_atoms": {"50 K": 3.5, "100 K": 9.8, "200 K": 17.9, "298 K": 21.1, "600 K": 23.9, "1000 K": 24.5}, "isochoric_specific_heat_at_298_K_J_per_g_K": 0.367, "mean_on_site_force_constant_N_per_m": {"La": 217, "Y": 205, "O": 128}, "rms_displacement_along_one_axis_at_298_K_Å": {"La": 0.069, "Y": 0.069, "O": 0.085}, "rms_displacement_along_one_axis_at_0_K_Å": {"La": 0.032, "Y": 0.035, "O": 0.058}, "rms_displacement_by_axis_at_298_K_Å": {"La": {"a": 0.069, "b": 0.069, "c": 0.07}, "Y": {"a": 0.07, "b": 0.07, "c": 0.068}, "O": {"a": 0.084, "b": 0.085, "c": 0.085}}}, "structure": {"cell": {"a": 11.066, "b": 11.075, "c": 11.144}, "sites": [["La", "4a", 0.2182, 0, 0.25], ["La", "4a", 0.7222, 0, 0.25], ["La", "4b", 0.25, 0.7813, 0], ["La", "4c", 0, 0.25, 0.2144], ["La", "4c", 0, 0.25, 0.7217], ["Y", "4b", 0.25, 0.2848, 0], ["Y", "8d", 0.0003, 0.0039, 0.9976], ["O", "8d", 0.0932, 0.1317, 0.3735], ["O", "8d", 0.1038, 0.3591, 0.8761], ["O", "8d", 0.126, 0.0945, 0.6355], ["O", "8d", 0.1281, 0.4026, 0.1291], ["O", "8d", 0.1346, 0.3746, 0.5964], ["O", "8d", 0.14, 0.1333, 0.0901]], "relaxed_in": "r²SCAN", "starting_structure": "a guess, made by putting other elements into another crystal's structure, and relaxing or resizing it with learned potentials"}, "ground_state": {"method": "r²SCAN", "program": "dft", "energy_above_hull_meV_per_atom": 28, "magnetic_order": "none"}, "notes_on_the_results": {"notes": ["The zone's boundary is listed only where a wave doubles the cell. The softest mode there has 66% of its kinetic energy on La, 21% on Y and 13% on O. La moves furthest."]}, "run_times": {"this_property": ["r²SCAN single point (40 atoms, 16 k-points): 49 s on 4 vCPUs (AMD EPYC).", "r²SCAN single point, 276 runs: from 11 s (40 atoms, 16 k-points) to 55 s (80 atoms, 2×2×2 k-mesh) on 16 vCPUs (AMD EPYC), summing to 2.1 h.", "r²SCAN DFPT permittivity and Born charges with their ground state (40 atoms, 16 k-points, further k-points of its own for the field's response): 34 s on 16 vCPUs (AMD EPYC).", "phonopy, phonon spectrum and thermal properties from given force constants (40 atoms): 24 s on 4 vCPUs (Intel Xeon).", "phonopy, phonon density of states from given force constants (40 atoms): 5 s on 4 vCPUs (Intel Xeon).", "phonopy, phonon dispersion from given force constants (40 atoms): 3 s on 4 vCPUs (Intel Xeon).", "Together these used 34 vCPU-hours."]}}